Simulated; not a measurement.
{"series": "Adsorption of the compounds MH3 on Si(111), with one H on each top Si atom", "what_changes": "the central atom M", "about": "These values are gathered from the members' own records, and the series may have further members that aren't given here. A pair of members is compared in the methods that have both. The methods disagree on it if two put it in opposite orders, each by more than any stated margin, and it's otherwise too close to tell if one is within that margin. Signs are counted likewise. A percentage is null where the mean size is within the margin. Agreement between methods doesn't show that they're right.", "quantities": [{"quantity": "adsorption energy, in eV", "methods_and_checks": ["Plane-wave PAW DFT, with one adsorbate in a periodic slab's cell. A learned potential proposed the poses, r²SCAN+rVV10 relaxed the best, and the other functionals took its lowest structure, which they relaxed again on metals and left as it was elsewhere, so another form may be lower in them. Each value is for the lowest structure found in which the adsorbate stays whole, counted from the clean slab and the free adsorbate, and is negative for binding. A member that reacted in every start, or in effect in its lowest structure, is missing. Reactions weren't searched for and no barrier was calculated, so a member with no remark on a lower product may be only metastable too. Members can also differ in their cell, as each one's coverage shows, and unlike surfaces in their slab's thickness and in how fully they're ended."], "members": [{"member": "BH3", "note": "0.9 per nm²; B bonded to the surface's H at 1.29 Å; counted from the monomer, though its vapour can be largely dimers; its class is unchecked against measurements", "r²SCAN+rVV10": -0.83, "rev-vdW-DF2": -0.79, "RPBE-D3": -0.76, "HSE06-D3": -0.89, "ωB97M-V": -0.65}, {"member": "PH3", "note": "0.9 per nm²; no bond to the surface; its class is unchecked against measurements", "r²SCAN+rVV10": -0.12, "rev-vdW-DF2": -0.14, "RPBE-D3": -0.14, "HSE06-D3": -0.2, "ωB97M-V": -0.16}, {"member": "AsH3", "note": "0.9 per nm²; no bond to the surface; its class is unchecked against measurements", "r²SCAN+rVV10": -0.13, "rev-vdW-DF2": -0.14, "RPBE-D3": -0.15, "HSE06-D3": -0.22, "ωB97M-V": -0.17}], "agreement": {"margin": 0.05, "all methods": {"on_each_member's_sign": {"agree": 3, "disagree": 0}, "on_each_pair's_order": {"agree": 2, "disagree": 0, "too_close_to_tell": 1}}, "rev-vdW-DF2 against r²SCAN+rVV10": {"on_each_member's_sign": {"agree": 3, "disagree": 0}, "on_each_pair's_order": {"agree": 2, "disagree": 0, "too_close_to_tell": 1}, "mean_difference": 0.00333, "mean_absolute_difference_as_percent_of_the_mean_size": 6.5, "mean_absolute_difference_in_changes_between_members_as_percent_of_their_mean_size": 8.5}, "RPBE-D3 against r²SCAN+rVV10": {"on_each_member's_sign": {"agree": 3, "disagree": 0}, "on_each_pair's_order": {"agree": 2, "disagree": 0, "too_close_to_tell": 1}, "mean_difference": 0.01, "mean_absolute_difference_as_percent_of_the_mean_size": 10.2, "mean_absolute_difference_in_changes_between_members_as_percent_of_their_mean_size": 12.7}, "HSE06-D3 against r²SCAN+rVV10": {"on_each_member's_sign": {"agree": 3, "disagree": 0}, "on_each_pair's_order": {"agree": 2, "disagree": 0, "too_close_to_tell": 1}, "mean_difference": -0.0767, "mean_absolute_difference_as_percent_of_the_mean_size": 21.3, "mean_absolute_difference_in_changes_between_members_as_percent_of_their_mean_size": 4.2}, "ωB97M-V against r²SCAN+rVV10": {"on_each_member's_sign": {"agree": 3, "disagree": 0}, "on_each_pair's_order": {"agree": 2, "disagree": 0, "too_close_to_tell": 1}, "mean_difference": 0.0333, "mean_absolute_difference_as_percent_of_the_mean_size": 24.1, "mean_absolute_difference_in_changes_between_members_as_percent_of_their_mean_size": 31.0}}}]}